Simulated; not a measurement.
{"formula": "Y2RhIr3Si4", "space_group": "P-4m2", "property": "plasma frequency and Fermi velocity", "method": {"name": "r²SCAN", "program": "The DFT code and BoltzTraP2 26.3.1", "known_error": "In our tests on 28 metals, its plasma frequencies missed the measured ones by 13% in the median and were mostly too high, most of all in the magnets Fe and FeSn, at 1.7 and 2.6 times the measured."}, "notes": ["BoltzTraP2 interpolated the bands from 2023 irreducible k-points. The sums over the Fermi surface are at 300 K, without spin–orbit coupling. The plasma frequency is Drude's, unscreened. All electrons are taken to have one mean free path λ, which isn't calculated. Correlations that make electrons heavier are left out."], "structure": {"cell": {"a": 4.056, "c": 9.943}, "sites": [["Y", "2g", 0, 0.5, 0.2506], ["Rh", "1a", 0, 0, 0], ["Ir", "1b", 0.5, 0.5, 0], ["Ir", "1c", 0.5, 0.5, 0.5], ["Ir", "1d", 0, 0, 0.5], ["Si", "2g", 0, 0.5, 0.628], ["Si", "2g", 0, 0.5, 0.8728]], "relaxed_in": "r²SCAN", "starting_structure": "a guess, made by putting other elements into another crystal's structure, and relaxing or resizing it with learned potentials"}, "values": {"plasma_frequency_eV": 4.03, "rms_fermi_velocity_1e5_m_per_s": 5.08, "resistivity_times_mean_free_path_1e-16_ohm_m2": 18.7, "lowest_plasma_frequency_eV": 3.72, "highest_plasma_frequency_eV": 4.59, "resistivity_times_mean_free_path_along_best_axis_1e-16_ohm_m2": 15.1, "resistivity_times_mean_free_path_along_worst_axis_1e-16_ohm_m2": 21.2}, "ground_state": {"method": "r²SCAN", "program": "dft", "energy_above_hull_meV_per_atom": 0, "magnetic_order": "none"}, "notes_on_the_results": {"notes": ["The plasma frequency is 3.72 eV in the ab plane and 4.59 along c, with a root mean square of 4.03. On their own k-mesh, these sums have 0.39 states per eV and atom at the Fermi level.", "The resistivity times λ is 21.2 × 10⁻¹⁶ Ω m² in the ab plane and 15.1 along c, with a harmonic mean of 18.7."]}, "run_times": {"this_property": ["r²SCAN single point with band energies (10 atoms, 256 k-points, bands at 56 k-points): 23 s on 4 vCPUs (AMD EPYC).", "r²SCAN single point with band energies, 9 runs (10 atoms, 256 k-points): from 14 s (bands at 135 k-points) to 41 s (bands at 1,012 k-points) on 16 vCPUs (AMD EPYC), summing to 3.7 min.", "BoltzTraP2, band interpolation and Boltzmann transport, 5 runs (10 atoms, 6 bands): from 7 s (56 irreducible k-points) to 36 s (2,023 irreducible k-points) on 4 vCPUs (Intel Xeon), summing to 69 s.", "Together these used 65 vCPU-minutes."]}}